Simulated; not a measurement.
{"film": "amorphous In–Ga–Zn oxide (In:Ga:Zn = 4:1:1)", "defect": "one Cl in place of an O", "series": "Cl atoms in place of O in amorphous In–Ga–Zn oxide (In:Ga:Zn = 4:1:1), from site to site", "method": "Plane-wave PAW DFT in our DFT code, at the one k-point (¼, ¼, ¼) and at the film's own fixed lattice. r²SCAN found the structures, with the middle of a smooth cutoff at 330 eV in the searches and then at 540 eV. HSE06, DD-PBE0 and HISS are single points at those structures, at 510 eV. DD-PBE0 has 1/ε∞ = 0.257 of exact exchange, by the film's calculated ε∞, and HISS is a double range-separated hybrid. An even number of electrons was relaxed without spin, and then tested for a lower magnetic state in r²SCAN, but not in the hybrids. \"HSE06, relaxed\" is no single point, but has each structure converged again in HSE06. At each charge DFT relaxed starting structures about the site. Where a first round of those gave a form of the wanted sort, with an even number of electrons, a learned potential proposed more. The lowest form of that sort was taken, which needn't be the lowest in the cell. Where hops were searched, it then settled, step by step, into any lower minimum that it reaches with its charge kept, either over less than 0.2 eV or, if that minimum is no hop away, by a way no higher than its lowest hop. The film wasn't annealed about it. At +1 it's the ion Cl⁻ at the chosen O's site, or within 2.5 Å of it. At −1, r²SCAN searched for a form that traps two further electrons on metals, of which one lies within 4.2 Å of that site or of the ion. Where there is none, or the level (+1/−1) lies over the conduction edge, it's a shallow donor as far as this search shows, and any such trap is at most metastable. Its starts had the ion at or beside its site, so that form and level are for an ion that has had no time to diffuse away. Parting into a neutral vacancy and a distant ion is often lower, and is estimated apart, where both were calculated. That adds the vacancy's formation energy to that of the added ion that is its cell's lowest in r²SCAN, with no interaction or barrier. Charge 0 wasn't searched, since all three traps of one electron that we tested gave it to the band in a larger cell. A hop moves the defect by over 1.5 Å, or changes which anions are bonded to each other. It keeps its charge all the way, and in r²SCAN has a barrier back of at least 0.15 eV. Ways on which the charge leaves for a band weren't aimed at, and don't count. A move of under 2.5 Å counts only if the ion both loses a metal and gains one. Changing places with an O was hardly searched. A hop may only cross the void that it's in, and leaving that can take several times as much, so the lowest doesn't show how mobile it is. Its hops were aimed at places between the film's atoms. Most leave its own site vacant, though an O may move in. Those by way of a second vacancy, which may be far lower, weren't searched. A hop's barrier is r²SCAN's highest saddle over the start, with no zero-point energy or correction for images. Where it has several, those within 0.1 eV of that one were tested too, and some lower ones, as where its prefactor is large. Its rate adds the waiting time over any of them that lengthens the wait by a quarter or more in some method. An untested one may still be the slowest. A rate is along that one way, and counts no time in any minimum but the start. A hop's end may fall further. A single hop may be undone, so these aren't the activation energies of diffusion. Climbing-image nudged elastic bands (NEBs) ran towards the likeliest neighbouring minima. A saddle was sought at each hump, and any that converged was relaxed down both sides, until saddles, or NEBs with no hump, joined the two ends, or a few rounds had run. The lowest hops found are given, with each sort of end in turn. Rates are from harmonic transition-state theory with quantum modes and no thermal expansion, times Skodje and Truhlar's tunnelling factor for a parabolic barrier. A prefactor is one saddle's rate divided by exp(−barrier/kT), so it includes the zero-point energy, which the barrier leaves out. Every method's rate has r²SCAN's prefactor, in which any other mode within 15 cm⁻¹ of zero counts as 15. The modes are the whole cell's, at the lower cutoff. Structures and charges are r²SCAN's. A way that was still unjoined after a few rounds of NEBs was dropped, unless those put it under every joined hop, in which case more were run. In, Ga and Zn count as bonded to O, F or N within 2.65, 2.35 and 2.5 Å, and to Cl within 0.35 more. Two anions are bonded within 2.1 Å, or 2.3 with Cl. A metal's count of O leaves out an added O₂. Its bond to O is broken or made if it passes that length by 0.15 Å on both sides.", "film's_making": "The film is modelled by 7 cubic, periodic and stoichiometric cells of 174 atoms, with no surface and no hydrogen of their own. A learned potential cooled each from a melt, at 10 K/ps from 1,900 to 700 K, at no pressure. 1 more of this film's cells was dropped for beginning to crystallise. r²SCAN relaxed the cells to zero pressure, though a cube keeps a shear stress of about 1 GPa, and aged them: it put a vacancy (neutral, and +2) or a proton at each O, or a hydride beside each metal atom, relaxed, undid that and relaxed again, and kept any form that was over 0.04 eV lower with no O–O or metal–metal bond. A wider search can still find lower ones. A sputtered or ALD film isn't made so, and its structure may differ.", "known_errors": "At 14 sites of seven such defects in two compositions, r²SCAN's search was repeated with about twice the starts and paths. Two, of F and Cl in an O's place, found lower starts and hadn't ended. Of the others' 14 lowest barriers, eight stayed within 0.05 eV, and six fell, by 3 to 23%, so a lower hop is often missed. Converged again in cells four times as large, in r²SCAN at the lower cutoff, 13 barriers moved by 0.06 eV (root mean square; 4% of their mean), and one of them by about 20%. Another, which moves 26 atoms, didn't converge there. At the same structures, 94 r²SCAN barriers, none of them O₂'s, differed in VASP by 0.05 eV (root mean square; 4% of their mean), and the oxide ion's by 9%. Against the RPA at the same structures, 131 barriers of F, Cl, N₂ and the oxide ion differed by 8% in r²SCAN, 4% in HSE06, 5% in DD-PBE0 and 14% in HISS (root mean squares, over their mean of 1.3 eV). These defects' prefactors weren't tested, and nor was the harmonic approximation.", "lab_check": "We know of no measured barrier or rate that is surely this defect's, so these values are unchecked.", "cell": {"atoms": "In48 Ga12 Zn12 O102", "side_Å": 13.16, "film's_density_g/cm³": 6.37}, "site": "cell 1, site 98 (In4), an O that was chosen at random, apart from its cell's others", "charges": [{"charge": "+1", "start": {"it_is": "a chloride ion", "its_anions": [{"atom": "Cl", "its_metals_(and_how_many_O_each_has)": "In at 2.53 Å (5 O), In at 2.63 Å (4 O), In at 2.74 Å (5 O), In at 2.81 Å (4 O)", "Bader_charge_e": -0.66}]}, "search": "36 relaxations at neighbouring places, 23 NEBs and 17 saddles, some of which may be the same", "hops": [{"hop": "Cl moves to another place", "its_move_Å": 3.77, "its_metals": {"kept": "In", "lost": "In3", "gained": "In2Zn"}, "from_its_site_at_the_start_and_the_end_Å": [0.6, 3.1], "an_O_ends_within_1_Å_of_where_it_was": false, "saddles_on_the_way": 1, "film's_change": {"furthest_move": "Cl by 3.77 Å", "move_over_0.5_Å": "1 Cl and 6 O", "bonds_broken": "3 In–O, 1 Ga–O and 1 Zn–O", "bonds_made": "2 In–O"}, "saddle": {"its_unstable_mode_moves_most": "Cl", "its_anions": [{"atom": "Cl", "its_metals_(and_how_many_O_each_has)": "In at 2.40 Å (4 O), In at 2.50 Å (5 O), In at 2.56 Å (5 O)", "Bader_charge_e": -0.6}], "atoms_within_3.5_Å_of_the_moving_Cl_xyz": "Cl 0.00 0.00 0.00; In 1.55 -1.80 -0.35; In -1.33 0.44 -2.07; In -0.37 -0.10 2.54; O -2.08 1.68 -0.30; O 0.34 -1.15 -2.46; O 1.52 -1.44 1.82; O 0.24 1.83 2.07; O 0.12 1.77 -2.67; O -3.09 -1.17 0.57; In -0.96 3.17 0.90", "imaginary_wavenumber_cm⁻¹": 70}, "end": {"it_is": "a chloride ion", "its_anions": [{"atom": "Cl", "its_metals_(and_how_many_O_each_has)": "In at 2.52 Å (4 O), Zn at 2.55 Å (4 O), In at 2.68 Å (5 O), In at 2.77 Å (5 O)", "Bader_charge_e": -0.67}]}, "end_over_the_start_eV": {"r²SCAN": 0.31, "HSE06": 0.32, "DD-PBE0": 0.32, "HISS": 0.3, "HSE06, relaxed": 0.32}, "barrier_eV": {"r²SCAN": 0.96, "HSE06": 0.95, "DD-PBE0": 0.96, "HISS": 1.02, "HSE06, relaxed": 0.94}, "barrier's_range_across_methods": {"eV": 0.08, "percent_of_their_mean": 9}, "zero-point_change_eV": -0.01, "rates": {"100 °C": {"prefactor_THz": 6.0, "log10_of_the_rate_per_second": {"r²SCAN": -0.2, "HSE06": -0.1, "DD-PBE0": -0.1, "HISS": -1.0, "HSE06, relaxed": 0.1}, "range_in_decades": 1.1}, "250 °C": {"prefactor_THz": 6.1, "log10_of_the_rate_per_second": {"r²SCAN": 3.5, "HSE06": 3.6, "DD-PBE0": 3.6, "HISS": 2.9, "HSE06, relaxed": 3.8}, "range_in_decades": 0.8}, "400 °C": {"prefactor_THz": 6.1, "log10_of_the_rate_per_second": {"r²SCAN": 5.6, "HSE06": 5.7, "DD-PBE0": 5.6, "HISS": 5.1, "HSE06, relaxed": 5.8}, "range_in_decades": 0.6}}}], "barriers_of_the_other_hops_that_were_found,_in_r²SCAN_at_the_lower_cutoff_eV": [1.65, 1.8], "notes": ["The search also has a saddle that r²SCAN converged from a structure to which HSE06 had carried a higher one.", "While its hops were searched, it settled 0.40 eV under the first search's lowest form, in r²SCAN, and they start from there.", "r²SCAN's search also met a minimum 0.22 eV under the start, with the defect 4.5 Å away and 11 of the atoms moved by over 0.5 Å."]}], "note_on_the_runs": "A run of rough relaxations has up to four, with the time of all and the steps of the longest.", "run_times": ["rough r²SCAN relaxations of a search, in our DFT code, 10 runs (174 atoms): 363 to 2,879 s each on 4 vCPUs (AMD EPYC, Intel Xeon).", "rough r²SCAN bands, with their saddles and descents, in our DFT code, 23 runs (174 atoms): 261 to 4,233 s each on 4 vCPUs (AMD EPYC, AMD EPYC 9755, Intel Xeon).", "r²SCAN saddle search and single point, in our DFT code, 2 runs (174 atoms): 303 to 550 s each on 8 vCPUs (AMD EPYC 9755, Intel Xeon).", "HSE06 saddle search and single point, in our DFT code, 2 runs (174 atoms): 31 to 51 s each on one H100.", "a rough r²SCAN saddle and its descents, in our DFT code (174 atoms): 4,339 s on 4 vCPUs (Intel Xeon).", "single points in HSE06, DD-PBE0, HISS, with the search for lower states, in our DFT code, 2 runs (174 atoms): 41 to 60 s each on one H100.", "r²SCAN relaxation and single point, in our DFT code (174 atoms): 288 s on 8 vCPUs (AMD EPYC).", "HSE06 relaxation and single point, in our DFT code (174 atoms): 31 s on one H100.", "the whole cell's rough r²SCAN force constants, by finite differences, in our DFT code, 2 runs (174 atoms): 217 to 236 s each on one H100."]}